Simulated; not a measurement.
{"material": "P2₁/c Pd₇Se₂(100) on Fm-3m Li₂O(111)", "family": "metals on semiconductors and insulators", "design": {"substrate": "Li2O", "film": "Pd7Se2", "fit": 1}, "method": "One abrupt interface between two stoichiometric slabs in vacuum, at 0 K, with the film strained to the substrate. Indices are on the axes of each space group's standard setting. Each crystal was relaxed beforehand in r²SCAN+rVV10 in VASP. The learned potential PET-MAD ranked its faces and endings, and with D3 chose the arrangement, and but for magnetic metals and some other magnets set the film's thinning and inner displacements and each slab's far face, which DFT holds as they are. r²SCAN+rVV10 in our DFT code (PAW, 480 eV, dipole correction) relaxed up to 6 Å on each side of the interface, and the same atoms of each slab alone, for up to three pairs of endings. The values are those of the pair with the highest work of separation less the cost of its two cuts, which is the potential's less what the bare slabs gain in DFT. Band edges are those of the unstrained bulk crystals in HSE06, plus any spin–orbit shift from r²SCAN in VASP, lined up by the atoms' potentials in each slab's middle, and followed to the interface along any field there.", "check_against_measurements": {"summary": "The barriers were compared with published measurements on 249 pairs, whatever face was measured and with a pair's two barriers related by its measured gap, and were 0.45 eV off for electrons and 0.53 for holes (root mean square), with the largest misses on wide gaps. Their differences between two substrates under one metal beat predicting none, though for electrons only narrowly without the gaps of over 5 eV, but those between two metals on one substrate didn't: they were 0.44 eV off against 0.38, though 70% of those measured at 0.2 eV or more had the right sign. The works were compared with those of 62 pairs, mostly from liquid drops on ceramics or glass and then raised by 28% (the median by which the solid metals' calculated surface energies exceed their liquids' measured surface tensions), and were 0.76 J/m² too high on average, most of all on nitrides, SiC and diamond, and their differences were worse than predicting none (1.04 against 0.54 J/m²). The dipole is unchecked. Where two metals' barriers were calculated to differ by 0.65 eV or more, the measured difference was typically a third of that, so a ranking of metals is the calculation's, and may not hold in real contacts. The 25 electron barriers that were calculated at 0.6 eV or less, with 1.5 eV or more for holes, were 0.5 eV too low on average. About a fifth of the library was added after this comparison: most of its magnets, ordered alloys and semimetals, every crystal of over 24 atoms, and those with Pr, Nd or a noble gas. Eleven electron barriers with those metals, seven of them Cr's, were then 0.77 eV off, or 0.43 without Cr on BN, which was 2.2 eV too low. Three more were stopped unfinished.", "properties": {"electron barrier": {"bar": "missed, with an error in a change of substrate of 0.63 eV, against a bar of 0.40 and 1.31 for predicting no change", "least_change_taken_as_resolved": "0.65 eV"}, "hole barrier": {"bar": "missed, with an error in a change of substrate of 0.80 eV, against a bar of 0.40 and 1.71 for predicting no change", "least_change_taken_as_resolved": "0.8 eV"}}, "failed": {"a barrier's change between two metals on one substrate": "an error of 0.44 eV, against a bar of 0.40 and 0.38 for predicting no change", "work of separation": "an error in a change of 1.04 J/m², against a bar of 0.45 and 0.54 for predicting no change"}}, "known_limit": "Against measurements of liquid metals on crystals with a gap, this method's works of separation did worse than predicting no change. They are those of ideal, clean faces, and can be many times the measured ones, above all on diamond, SiC and nitrides. Our DFT code often warns that a k-mesh, which is shifted off Γ, lacks the crystal's symmetry. For 107 bulk crystals with that warning, the HSE06 gaps were within 0.1 eV of VASP's. Its effect on the slabs is untested.", "warnings": ["Nothing tests how far the two crystals would react in time, or whether this interface could be grown. Other faces, endings or oxygen contents can give very different values."], "substrate": {"formula": "Li2O", "space_group": "Fm-3m", "lattice_lengths_A": [4.565, 4.565, 4.565], "face": "(111)", "cells_in_the_ending": 1, "outer_planes_before_relaxing": "Li, O at 0.7 Å, Li at 1.3 Å, Li at 2.6 Å", "on_the_relaxed_bare_face": "each element's outermost atom lies at a depth of 0.0 Å for Li and 0.6 Å for O", "hse06_gap_eV": 6.67, "r2scan_rvv10_gap_without_spin_orbit_coupling_eV": 5.72, "spin_orbit_coupling_included": false, "bare_ionisation_energy_eV": 4.97, "bare_electron_affinity_eV": -1.69}, "film": {"formula": "Pd7Se2", "space_group": "P2_1/c", "lattice_lengths_A": [5.568, 5.364, 9.458], "face": "(100)", "cells_in_the_ending": 1, "outer_planes_before_relaxing": "Pd₂, Pd₂Se₂ at 1.0 Å, Pd₂ at 2.2 Å, Pd₂ at 2.6 Å", "on_the_relaxed_bare_face": "each element's outermost atom lies at a depth of 0.0 Å for Pd and 0.5 Å for Se", "note": "The lattice lengths are the unstrained crystal's, and the bare levels the strained film's.", "bare_work_function_eV": 4.81}, "fit": "1 cell of Pd₇Se₂(100) on 6 of Li₂O(111), with [010] along [1-21], in 54.1 Å² and 180 atoms; the film is strained by +4.2% and +2.4% in the plane and −4.7% along its normal", "values": {"electron_barrier_eV": 4.62, "hole_barrier_eV": 2.04, "work_of_separation_J_per_m2": 0.83, "shortest_distance_across_A": 2.23, "interface_dipole_eV": 1.88}, "standard_errors": {"work_of_separation_J_per_m2": 0.12, "electron_barrier_eV": 0.29, "hole_barrier_eV": 0.29, "interface_dipole_eV": 0.46, "shortest_distance_across_A": 0.06}, "definitions": {"electron_barrier_eV": "The substrate's conduction edge less the Fermi level.", "hole_barrier_eV": "The Fermi level less the substrate's valence edge.", "work_of_separation_J_per_m2": "The energy to part the interface into two relaxed slabs, with the film still strained.", "shortest_distance_across_A": "The shortest distance between an atom of the substrate and one of the film.", "interface_dipole_eV": "How far joining raises the film's levels against the substrate's, from where a common vacuum level puts them.", "standard_errors": "Rough allowances for tied endings, a field in a slab, charge in r²SCAN's bands or a semimetal's gap on the k-mesh. They aren't statistical, and leave out the method's own error."}, "search": ["the learned potential PET-MAD, with D3's dispersion, relaxed 48 placings of 3 pairs of endings, and has a work of separation of 1.05 J/m² for this one", "Li₂O ends, before relaxing and in one cell of its face, in Li, O at 0.7 Å, Li at 1.3 Å, Li at 2.6 Å", "Pd₇Se₂ ends, before relaxing and in one cell of its face, in Pd₂, Pd₂Se₂ at 1.0 Å, Pd₂ at 2.2 Å, Pd₂ at 2.6 Å"], "other_endings": ["in the same DFT with Pd₇Se₂ ending in Pd₂, Pd₂ at 0.3 Å, Pd₂Se₂ at 1.4 Å, Pd₂ at 2.5 Å, which ranks 0.00 J/m² behind: electron barrier 4.05 eV, hole barrier 2.62 eV, dipole +2.80 eV and work of separation 0.66 J/m², with a bare work function of 5.16 eV for Pd₇Se₂ and Pd–O nearest across (its joined cell's furthest atom, of Pd, moved 0.67 Å; less sure, for a rearranged bare slab)", "in the same DFT with Pd₇Se₂ ending in Pd₂Se₂, Pd₂ at 1.2 Å, Pd₂ at 1.6 Å, Pd₂ at 2.0 Å, which ranks 0.07 J/m² behind: electron barrier 4.93 eV, hole barrier 1.73 eV, dipole +1.76 eV and work of separation 0.59 J/m², with a bare work function of 5.00 eV for Pd₇Se₂ and Pd–O nearest across (its joined cell's furthest atom, of Se, moved 0.39 Å)", "another pair of endings ties with the first, in this ranking or in the potential's alone, so its values could have come first"], "bonding": "shortest distance across 2.23 Å (Pd–O, the film's atom first); contacts within 1.17 times their covalent radii and 0.7 Å of both atoms' shortest: Pd–O 3.7 per nm² at 2.23–2.26 Å, Pd–Li 16.6 per nm² at 2.47–2.95 Å, Se–Li 3.7 per nm² at 2.60–2.67 Å", "structure": {"cell_A": [[0.0, 5.591, 0.0], [-9.683, 0.0, 0.0], [0.0, 0.0, 48.0]], "symbols": "Li O Li Li O Li Li O Li Li O Li Li O Li Li O Li Li O Li Li O Li Li O Li Li O Li Li O Li Li O Li Li O Li Li O Li Li O Li Li O Li Li O Li Li O Li Li O Li Li O Li Li O Li Li O Li Li O Li Li O Li Li O Li Li O Li Li O Li Li O Li Li O Li Li O Li Li O Li Li O Li Li O Li Li O Li Li O Li Li O Li Li O Li Li O Li Li O Li Li O Li Li O Li Li O Li Pd Pd Pd Pd Se Se Pd Pd Pd Pd Pd Pd Se Se Pd Pd Pd Pd Pd Pd Pd Pd Se Se Pd Pd Pd Pd Pd Pd Se Se Pd Pd Pd Pd Pd Pd Pd Pd Se Se Pd Pd Pd Pd Pd Pd Se Se Pd Pd Pd Pd", "substrate_atoms": 126, "positions_from_the_learned_potential_A": [[-6.45, 1.86, 7.26], [-8.07, 2.79, 7.88], [-4.84, 0.93, 8.54], [-8.07, 2.79, 9.85], [-4.84, 0.93, 10.51], [-6.45, 1.86, 11.16], [-4.84, 0.93, 12.46], [-6.46, 1.86, 13.12], [-8.07, 2.8, 13.78], [-6.46, 1.86, 15.1], [-8.07, 2.8, 15.76], [-4.84, 0.93, 16.42], [-8.07, 2.8, 17.73], [-4.84, 0.93, 18.39], [-6.46, 1.86, 19.05], [-4.84, 0.92, 20.35], [-6.44, 1.87, 21.0], [-8.06, 2.79, 21.65], [-6.44, 1.88, 22.99], [-6.45, 5.56, 23.55], [-4.84, 0.74, 24.23], [-8.07, 4.66, 7.26], [-9.68, 5.59, 7.88], [-6.45, 3.73, 8.54], [-9.68, 5.59, 9.85], [-6.45, 3.73, 10.51], [-8.07, 4.66, 11.16], [-6.46, 3.73, 12.46], [-8.07, 4.66, 13.12], [0.0, 5.59, 13.78], [-8.07, 4.66, 15.1], [0.0, 5.59, 15.76], [-6.46, 3.73, 16.42], [0.0, 5.59, 17.73], [-6.46, 3.73, 18.39], [-8.07, 4.66, 19.05], [-6.46, 3.73, 20.35], [-8.08, 4.67, 21.0], [-0.01, 0.02, 21.66], [-8.05, 4.64, 22.96], [-8.06, 2.82, 23.56], [-6.57, 3.77, 24.38], [-3.23, 1.86, 7.26], [-4.84, 2.79, 7.88], [-1.61, 0.93, 8.54], [-4.84, 2.79, 9.85], [-1.61, 0.93, 10.51], [-3.23, 1.86, 11.16], [-1.61, 0.93, 12.46], [-3.23, 1.86, 13.12], [-4.84, 2.8, 13.78], [-3.23, 1.86, 15.1], [-4.84, 2.8, 15.76], [-1.61, 0.93, 16.42], [-4.84, 2.8, 17.73], [-1.61, 0.93, 18.39], [-3.23, 1.86, 19.05], [-1.62, 0.93, 20.36], [-3.24, 1.87, 21.01], [-4.85, 2.78, 21.6], [-3.26, 1.91, 23.0], [-3.23, 5.57, 23.55], [-1.72, 0.97, 24.17], [-4.84, 4.66, 7.26], [-6.45, 5.59, 7.88], [-3.22, 3.73, 8.54], [-6.46, 5.59, 9.85], [-3.22, 3.73, 10.51], [-4.84, 4.66, 11.16], [-3.23, 3.73, 12.46], [-4.84, 4.66, 13.12], [-6.46, 5.59, 13.78], [-4.84, 4.66, 15.1], [-6.46, 5.59, 15.76], [-3.23, 3.73, 16.42], [-6.46, 5.59, 17.73], [-3.23, 3.73, 18.39], [-4.84, 4.66, 19.05], [-3.22, 3.74, 20.35], [-4.84, 4.63, 21.0], [-6.44, 5.59, 21.65], [-4.83, 4.59, 22.98], [-4.85, 2.75, 23.75], [-3.11, 3.82, 24.44], [-9.68, 1.86, 7.26], [-1.61, 2.79, 7.88], [-8.06, 0.93, 8.54], [-1.61, 2.79, 9.85], [-8.06, 0.93, 10.51], [-9.68, 1.86, 11.16], [-8.07, 0.93, 12.46], [-0.0, 1.86, 13.12], [-1.61, 2.8, 13.78], [-0.0, 1.86, 15.1], [-1.61, 2.8, 15.76], [-8.07, 0.93, 16.42], [-1.61, 2.8, 17.73], [-8.07, 0.93, 18.39], [-0.0, 1.86, 19.05], [-8.07, 0.93, 20.35], [-0.0, 1.86, 21.01], [-1.62, 2.79, 21.65], [-9.68, 1.92, 23.0], [-9.68, 0.05, 23.71], [-7.98, 0.97, 24.2], [-1.61, 4.66, 7.26], [-3.23, 5.59, 7.88], [-9.68, 3.73, 8.54], [-3.23, 5.59, 9.85], [-9.68, 3.73, 10.51], [-1.61, 4.66, 11.16], [-0.0, 3.73, 12.46], [-1.61, 4.66, 13.12], [-3.23, 5.59, 13.78], [-1.61, 4.66, 15.1], [-3.23, 5.59, 15.76], [-0.0, 3.73, 16.42], [-3.23, 5.59, 17.73], [-0.0, 3.73, 18.39], [-1.61, 4.66, 19.05], [-0.0, 3.73, 20.36], [-1.6, 4.67, 21.0], [-3.23, 0.0, 21.67], [-1.63, 4.64, 22.98], [-1.62, 2.83, 23.57], [-9.65, 3.7, 24.35], [-2.12, 4.85, 40.74], [-6.96, 3.76, 40.74], [-1.28, 2.34, 39.95], [-6.12, 0.67, 39.95], [-4.53, 4.45, 40.29], [-9.37, 4.15, 40.29], [-8.39, 2.04, 39.05], [-3.55, 0.97, 39.05], [-5.62, 2.93, 38.54], [-0.77, 0.08, 38.54], [-2.96, 3.77, 38.29], [-7.8, 4.83, 38.29], [-6.94, 1.34, 37.24], [-2.1, 1.67, 37.24], [-0.21, 3.32, 37.15], [-5.05, 5.28, 37.15], [-9.15, 0.69, 36.14], [-4.32, 2.3, 36.15], [-2.3, 5.12, 35.89], [-7.18, 3.47, 35.88], [-1.61, 2.46, 34.9], [-6.48, 0.53, 34.9], [-4.6, 4.41, 34.88], [-9.46, 4.18, 34.85], [-8.67, 2.02, 33.78], [-3.83, 0.97, 33.81], [-5.9, 2.91, 33.4], [-1.06, 0.12, 33.4], [-3.13, 3.81, 33.01], [-7.98, 4.86, 32.99], [-7.2, 1.41, 31.92], [-2.34, 1.64, 31.94], [-0.51, 3.37, 31.89], [-5.33, 5.29, 31.89], [-9.51, 0.71, 30.9], [-4.62, 2.35, 30.92], [-2.63, 5.13, 30.66], [-7.47, 3.52, 30.66], [-1.89, 2.51, 29.63], [-6.75, 0.52, 29.61], [-4.82, 4.51, 29.59], [-9.64, 4.12, 29.56], [-8.87, 1.97, 28.44], [-4.04, 1.05, 28.44], [-6.15, 2.92, 28.3], [-1.31, 0.14, 28.31], [-3.37, 3.88, 27.76], [-8.18, 4.73, 27.69], [-7.24, 1.36, 26.66], [-2.45, 1.64, 26.62], [-0.85, 3.42, 26.83], [-5.62, 5.17, 26.71], [-0.1, 0.54, 25.96], [-4.91, 2.45, 25.98]], "relaxed_positions_A": [[-6.45, 1.86, 7.26], [-8.07, 2.79, 7.88], [-4.84, 0.93, 8.54], [-8.07, 2.79, 9.85], [-4.84, 0.93, 10.51], [-6.45, 1.86, 11.16], [-4.84, 0.93, 12.46], [-6.46, 1.86, 13.12], [-8.07, 2.8, 13.78], [-6.46, 1.86, 15.1], [-8.07, 2.8, 15.76], [-4.84, 0.93, 16.42], [-8.07, 2.8, 17.73], [-4.84, 0.93, 18.39], [-6.46, 1.86, 19.05], [-4.84, 0.92, 20.36], [-6.44, 1.87, 21.01], [-8.07, 2.8, 21.67], [-6.43, 1.9, 23.01], [-6.46, 5.57, 23.58], [-4.84, 0.74, 24.28], [-8.07, 4.66, 7.26], [-9.68, 5.59, 7.88], [-6.45, 3.73, 8.54], [-9.68, 5.59, 9.85], [-6.45, 3.73, 10.51], [-8.07, 4.66, 11.16], [-6.46, 3.73, 12.46], [-8.07, 4.66, 13.12], [0.0, 5.59, 13.78], [-8.07, 4.66, 15.1], [0.0, 5.59, 15.76], [-6.46, 3.73, 16.42], [0.0, 5.59, 17.73], [-6.46, 3.73, 18.39], [-8.07, 4.66, 19.05], [-6.47, 3.73, 20.36], [-8.08, 4.67, 21.01], [-0.01, 0.02, 21.66], [-8.06, 4.66, 22.98], [-8.07, 2.82, 23.59], [-6.59, 3.8, 24.42], [-3.23, 1.86, 7.26], [-4.84, 2.79, 7.88], [-1.61, 0.93, 8.54], [-4.84, 2.79, 9.85], [-1.61, 0.93, 10.51], [-3.23, 1.86, 11.16], [-1.61, 0.93, 12.46], [-3.23, 1.86, 13.12], [-4.84, 2.8, 13.78], [-3.23, 1.86, 15.1], [-4.84, 2.8, 15.76], [-1.61, 0.93, 16.42], [-4.84, 2.8, 17.73], [-1.61, 0.93, 18.39], [-3.23, 1.86, 19.05], [-1.62, 0.94, 20.36], [-3.25, 1.87, 21.02], [-4.85, 2.78, 21.61], [-3.26, 1.91, 23.02], [-3.24, 5.57, 23.58], [-1.75, 0.99, 24.26], [-4.84, 4.66, 7.26], [-6.45, 5.59, 7.88], [-3.22, 3.73, 8.54], [-6.46, 5.59, 9.85], [-3.22, 3.73, 10.51], [-4.84, 4.66, 11.16], [-3.23, 3.73, 12.46], [-4.84, 4.66, 13.12], [-6.46, 5.59, 13.78], [-4.84, 4.66, 15.1], [-6.46, 5.59, 15.76], [-3.23, 3.73, 16.42], [-6.46, 5.59, 17.73], [-3.23, 3.73, 18.39], [-4.84, 4.66, 19.05], [-3.22, 3.74, 20.36], [-4.84, 4.64, 21.01], [-6.45, 5.59, 21.67], [-4.84, 4.59, 23.01], [-4.86, 2.76, 23.78], [-3.11, 3.82, 24.46], [-9.68, 1.86, 7.26], [-1.61, 2.79, 7.88], [-8.06, 0.93, 8.54], [-1.61, 2.79, 9.85], [-8.06, 0.93, 10.51], [-9.68, 1.86, 11.16], [-8.07, 0.93, 12.46], [0.0, 1.86, 13.12], [-1.61, 2.8, 13.78], [0.0, 1.86, 15.1], [-1.61, 2.8, 15.76], [-8.07, 0.93, 16.42], [-1.61, 2.8, 17.73], [-8.07, 0.93, 18.39], [0.0, 1.86, 19.05], [-8.07, 0.93, 20.36], [-0.0, 1.86, 21.02], [-1.62, 2.8, 21.67], [-9.69, 1.91, 23.02], [-9.69, 0.05, 23.75], [-7.97, 1.0, 24.24], [-1.61, 4.66, 7.26], [-3.23, 5.59, 7.88], [-9.68, 3.73, 8.54], [-3.23, 5.59, 9.85], [-9.68, 3.73, 10.51], [-1.61, 4.66, 11.16], [0.0, 3.73, 12.46], [-1.61, 4.66, 13.12], [-3.23, 5.59, 13.78], [-1.61, 4.66, 15.1], [-3.23, 5.59, 15.76], [0.0, 3.73, 16.42], [-3.23, 5.59, 17.73], [0.0, 3.73, 18.39], [-1.61, 4.66, 19.05], [-0.0, 3.73, 20.37], [-1.6, 4.67, 21.02], [-3.24, 0.0, 21.68], [-1.62, 4.65, 23.0], [-1.62, 2.82, 23.6], [-9.66, 3.68, 24.38], [-2.03, 4.83, 40.83], [-6.87, 3.74, 40.84], [-1.2, 2.32, 40.04], [-6.04, 0.65, 40.04], [-4.45, 4.43, 40.38], [-9.29, 4.13, 40.38], [-8.3, 2.03, 39.14], [-3.46, 0.95, 39.14], [-5.53, 2.92, 38.63], [-0.69, 0.06, 38.63], [-2.87, 3.75, 38.39], [-7.71, 4.81, 38.38], [-6.86, 1.32, 37.33], [-2.01, 1.66, 37.33], [-0.13, 3.31, 37.24], [-4.97, 5.26, 37.24], [-9.07, 0.68, 36.23], [-4.23, 2.28, 36.24], [-2.21, 5.1, 35.98], [-7.1, 3.45, 35.97], [-1.53, 2.44, 34.99], [-6.39, 0.51, 34.99], [-4.52, 4.4, 34.97], [-9.38, 4.17, 34.94], [-8.59, 2.0, 33.87], [-3.75, 0.95, 33.9], [-5.82, 2.9, 33.49], [-0.98, 0.1, 33.49], [-3.05, 3.79, 33.1], [-7.9, 4.84, 33.08], [-7.12, 1.39, 32.01], [-2.26, 1.62, 32.03], [-0.43, 3.35, 31.99], [-5.24, 5.28, 31.98], [-9.42, 0.69, 30.99], [-4.53, 2.33, 31.01], [-2.63, 5.16, 30.71], [-7.47, 3.45, 30.71], [-1.87, 2.53, 29.72], [-6.73, 0.48, 29.72], [-4.84, 4.45, 29.66], [-9.67, 4.15, 29.65], [-8.87, 1.93, 28.52], [-4.04, 1.06, 28.53], [-6.15, 2.85, 28.34], [-1.32, 0.17, 28.34], [-3.32, 3.89, 27.83], [-8.14, 4.68, 27.81], [-7.3, 1.28, 26.74], [-2.49, 1.7, 26.73], [-0.79, 3.39, 26.9], [-5.6, 5.18, 26.83], [-0.02, 0.41, 25.99], [-4.86, 2.51, 26.01]], "largest_force_eV_per_A": 0.021}, "run_times": ["structure search with the learned potential PET-MAD and D3 (180 atoms): 485 s on 16 vCPUs (AMD EPYC).", "r²SCAN+rVV10 potentials and edges of a bulk crystal in our DFT code (3 atoms): 4 s on 16 vCPUs (AMD EPYC).", "HSE06 band edges of a bulk crystal in our DFT code (3 atoms): 4 s on 16 vCPUs (AMD EPYC).", "r²SCAN+rVV10 relaxation of a slab in our DFT code, 7 runs (54 to 180 atoms): 35 to 828 s each on 16 vCPUs (AMD EPYC, Intel Xeon).", "r²SCAN+rVV10 single point of a slab in our DFT code, 7 runs (54 to 180 atoms): 60 to 625 s each on 16 vCPUs (AMD EPYC, Intel Xeon)."]}